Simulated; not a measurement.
{"formula": "Sc6Zn23Si", "space_group": "Fm-3m", "property": "Bader charges", "method": {"name": "r²SCAN, with Bader's analysis of the density", "program": "our DFT code", "known_error": "In our tests on over 100 crystals, our DFT code's and VASP's mean charges of an element differed by 0.01 e in the median, and by about 0.3 e at most, in perchlorates, where our DFT code's match a calculation with all the electrons."}, "notes": ["Sites are numbered by element in the order of the structure's list, and are given only where an element's atoms differ by 0.05 e or more.", "A Bader charge is not an oxidation state: in a salt it's usually smaller, and in an alloy it also counts how the atoms share the space.", "Our own script averages the atoms' charges, and gives any maximum of the density on a bond between two like atoms of a non-metal or metalloid to those atoms.", "Electrons between the atoms, as in an electride, count as an atom's unless the density has a maximum there."], "values": {"mean_charges_e": {"Sc": 1.51, "Zn": -0.31, "Si": -1.94}, "charges_of_unlike_sites_e": {"Zn1": -0.12, "Zn2": -0.39, "Zn3": -0.23, "Zn4": -0.34}, "mean_basin_volumes_Å3": {"Sc": 11.7, "Zn": 16.1, "Si": 26.7}}, "structure": {"cell": {"a": 12.308}, "sites": [["Sc", "24e", 0.2881, 0, 0], ["Zn", "4a", 0, 0, 0], ["Zn", "24d", 0, 0.25, 0.25], ["Zn", "32f", 0.1237, 0.1237, 0.1237], ["Zn", "32f", 0.3338, 0.3338, 0.3338], ["Si", "4b", 0.5, 0.5, 0.5]], "relaxed_in": "r²SCAN", "starting_structure": "a guess, made by putting other elements into another crystal's structure, and relaxing or resizing it with learned potentials"}, "ground_state": {"method": "r²SCAN", "program": "our DFT code", "energy_above_hull_meV_per_atom": 0, "magnetic_order": "none"}, "run_times": {"this_property": ["Our DFT code, r²SCAN single point with Bader charges (30 atoms, 6×6×6 k-mesh): 27 s on 16 vCPUs (Intel Xeon)."]}}